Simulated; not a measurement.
{"title": "Diffusion of Ar through HfN, as an interstitial", "series": ["Ar in conducting nitrides, between the sites", "Light impurities in HfN, between the sites"], "method": "Plane-wave PAW DFT in VASP 6.6.1, in a neutral periodic cell of the ideal crystal, of fixed size, with no spin–orbit coupling. The supercells have no spin, though PBEsol tested the guest's main structures for a moment. The learned potentials PET-OMat-S 1.0 and PET-MAD-S 1.6 proposed structures and shaped the optimiser's steps, and give none of the values. r²SCAN relaxed them with quicker settings: a coarse 2×2×2 k-mesh, a smearing of 0.2 eV, a cutoff of 400 eV, and softer PAW datasets, some with fewer semicore shells. Those also gave the guest's force constants, by central differences with the host held still. Its final energies are single points at 500 eV, with the recommended or harder datasets, on a 6×6×6 mesh in the coarse mesh's density (Harris's energy), extrapolated from a smearing of 0.1 eV to none. For those each structure was given any symmetry that it had within 0.1 Å, and stretched to those datasets' lattice, which was relaxed at 800 eV. r²SCAN+rVV10, PBEsol and RPBE gave single points at those structures on the coarse mesh, stretched to each one's own lattice (for r²SCAN+rVV10 only to first order, by the pressure), and take r²SCAN's correction for the mesh and its force constants. Each relaxed its own gases and elements.", "search": "Between them the potentials found 15 forms and tried 124 paths. r²SCAN's runs on those that could matter numbered 21 for single points, 1 for relaxations and 6 for searches for saddles. Each new saddle that converged was followed down to its ends. Twenty random cases were searched again, harder and from another seed but with the same potentials. They gave no path that was over 0.02 eV (1%) lower. The guest may push out a host atom that stays near, but the crystal has no other defect. In a real film, grain boundaries are often much faster than the lattice.", "definitions": "A migration barrier is the highest saddle of the lowest path found on which the guest can travel without end in those directions, over its lowest form. Directions are on the conventional cell's three axes. The diffusivity is a lone interstitial's, from harmonic transition-state theory for each hop found, summed over the crystal's network of them. It counts only the guest's own vibrations, and leaves out the host's, tunnelling, recrossing, expansion, melting and changes of phase. The theory fails where a barrier is under a few kT, and an error of 0.1 eV is 0.75 decades at 400 °C. The activation energy and D₀ are those of the tangent to ln D against 1/kT. The permeability is the interstitials' steady flux times a film's thickness, with 1 bar of each named gas on one side and no guest on the other. It assumes a dilute solution, surfaces in equilibrium with the gases, and that no compound of the guest forms, so under a reactive gas it's only a coefficient, to be scaled down to the guest's real activity. A relaxation volume is the defect's swelling of the crystal at a fixed shape: the rise in the cell's pressure times its volume, over the bulk modulus for an even scaling of the perfect crystal. A free crystal's can differ much where the crystal is anisotropic or its atoms shift under pressure, and a small one even in sign. The strain energy is roughly what the even swelling would release, and hasn't been taken off.", "known_errors": "We found no sound measurement for this sort of guest and host, so these values are unchecked. In tests, a still finer mesh moved barriers by up to 0.04 eV (3%) in eight cases, harder datasets at 600 eV by up to 0.01 eV (1%) in six, and a self-consistent density by as much in five. The fine mesh's own correction can be 0.2 eV (about 10%), so the path that the coarse one chose may not be quite the lowest. The cell's size wasn't tested. Relaxation volumes come from the coarse mesh, and were up to 12% off for five interstitials, and probably about 20% for copper's vacancy, though one doubtful test gave 50%. A hop that seemed to lie well under the highest had only one single point, which can miss its top.", "doubts": ["Some of these results are doubtful; see the notes after them."], "host": {"name": "HfN", "structure": "rock salt", "space_group": "Fm-3m (225)", "r²SCAN lattice constants, Å": [4.522, 4.522, 4.522], "r²SCAN bulk modulus, under a uniform stretch with no relaxation, GPa": 291, "supercell": "128 sites, about 13 Å or more from their images", "formation energy, eV per atom": {"r²SCAN": -1.92, "r²SCAN+rVV10": -2.01, "PBEsol": -1.9, "RPBE": -1.49}, "r²SCAN mean Bader charges, e": {"Hf": 1.97, "N": -1.97}}, "traps": "In r²SCAN, the Hf vacancy binds this guest by 8.07 eV. In r²SCAN, the N vacancy binds this guest by 3.88 eV. With vacancies in equilibrium, r²SCAN has at most about 10^-49 of the guests as interstitials at 400 °C. So a measured diffusivity would be that much lower, unless the guest moves faster with vacancies, which wasn't calculated. Such traps lower the effective diffusivity, but not the steady permeation by interstitials.", "values": {"migration barrier in all three dimensions, eV": {"static": {"r²SCAN": 2.17, "r²SCAN+rVV10": 2.14, "PBEsol": 1.73, "RPBE": 1.93}, "with zero-point energies": {"r²SCAN": 2.15, "r²SCAN+rVV10": 2.13, "PBEsol": 1.72, "RPBE": 1.91}}, "agreement": "r²SCAN, r²SCAN+rVV10, PBEsol and RPBE put the lowest static barrier from 1.73 to 2.17 eV, a spread of 20% of r²SCAN's value.", "diffusivity": {"log₁₀ D, with D in m²/s": {"100 °C": {"r²SCAN": -35.9, "r²SCAN+rVV10": -35.8, "PBEsol": -30.4, "RPBE": -32.8}, "400 °C": {"r²SCAN": -22.9, "r²SCAN+rVV10": -22.9, "PBEsol": -20.0, "RPBE": -21.2}, "800 °C": {"r²SCAN": -16.8, "r²SCAN+rVV10": -16.8, "PBEsol": -15.2, "RPBE": -15.8}}, "activation energy at 400 °C, eV": {"r²SCAN": 2.17, "r²SCAN+rVV10": 2.16, "PBEsol": 1.73, "RPBE": 1.94}, "log₁₀ D₀ at 400 °C, with D₀ in m²/s": {"r²SCAN": -6.6, "r²SCAN+rVV10": -6.7, "PBEsol": -7.1, "RPBE": -6.7}}, "log₁₀ of the permeability, in atoms m⁻¹ s⁻¹": {"under Ar": {"100 °C": {"r²SCAN": -201.4, "r²SCAN+rVV10": -200.6, "PBEsol": -192.5, "RPBE": -196.5}, "400 °C": {"r²SCAN": -104.7, "r²SCAN+rVV10": -104.3, "PBEsol": -100.0, "RPBE": -102.0}, "800 °C": {"r²SCAN": -59.8, "r²SCAN+rVV10": -59.6, "PBEsol": -57.0, "RPBE": -58.1}}}}, "the lowest form, in r²SCAN": {"form": "The guest is on a site of N, 0.6 Å from its centre. An atom of N (2.3 Å from the guest) lies off the sites, or shares one.", "guest's nearest atoms' distances, Å": {"N": [2.3, 2.72, 2.72, 2.72], "Hf": [2.34, 2.34, 2.34, 2.83, 2.83, 2.83]}, "guest's Bader charge, e": -0.3, "guest's Bader volume, Å³": 13.6, "quanta of the guest's vibrations, meV": [43, 43, 44], "relaxation volume, Å³": 24.9, "strain energy of the fixed cell, eV": 0.38, "atoms around the guest (x y z from it, Å)": "N 1.33 -1.33 -1.33; Hf -2.27 -0.40 -0.40; Hf 0.40 -0.40 2.27; Hf 0.40 2.27 -0.40; N 0.34 1.91 1.91; N -1.91 1.91 -0.34; N -1.91 -0.34 1.91; Hf 0.35 -2.79 -0.35; Hf 0.35 -0.35 -2.79; Hf 2.79 -0.35 -0.35; N 2.62 -0.35 1.88; N -1.88 -0.35 -2.62; N 2.62 1.88 -0.35; N 0.35 1.88 -2.62; N -1.88 -2.62 -0.35; N 0.35 -2.62 1.88; Hf -1.90 1.90 1.90"}, "the highest saddle for travel in all three dimensions, in r²SCAN": {"on a hop in which": "an atom of N moves 0.97 Å", "form": "The guest is on a site of N, 0.35 Å from its centre. An atom of N (2.4 Å from the guest) lies off the sites, or shares one.", "guest's nearest atoms' distances, Å": {"N": [2.38, 2.85, 2.91, 2.91], "Hf": [2.4, 2.4, 2.45, 2.63, 2.78, 2.78]}, "guest's Bader charge, e": -0.32, "guest's Bader volume, Å³": 14.2, "quanta of the guest's vibrations, meV": [35, 37, 42], "relaxation volume, Å³": 23.6, "strain energy of the fixed cell, eV": 0.35, "atoms around the guest (x y z from it, Å)": "N -0.73 -1.60 -1.60; Hf -0.17 -0.26 2.38; Hf -0.17 2.38 -0.26; Hf 2.42 -0.26 -0.26; Hf -2.60 -0.29 -0.29; Hf -0.16 -2.78 -0.08; Hf -0.16 -0.08 -2.78; N -0.15 2.01 2.01; N 2.09 -0.23 2.01; N 2.09 2.01 -0.23; N -2.40 2.01 -0.23; N -2.40 -0.23 2.01; N 2.07 -2.49 -0.23; N 2.07 -0.23 -2.49; N -0.14 2.06 -2.51; N -0.14 -2.51 2.06"}, "path": {"about": "These hops can be repeated without end, with any steps between forms that differ by under 0.35 Å, which are taken to have no barrier and aren't listed. Energies here are r²SCAN's with the quicker settings, which can be 0.1 eV or more off, over form A, which is the lowest. A form with no energy wasn't fully relaxed in DFT, and its shape may be a learned potential's.", "forms": {"A": {"energy, eV": 0.0, "form": "The guest is on a site of N, 0.6 Å from its centre. An atom of N (2.3 Å from the guest) lies off the sites, or shares one.", "guest's nearest atoms' distances, Å": {"N": [2.3, 2.72, 2.72, 2.72], "Hf": [2.34, 2.34, 2.34, 2.83, 2.83, 2.83]}}, "B": {"energy, eV": null, "form": "The guest lies 1.9 Å from the nearest site, which is one of Hf.", "guest's nearest atoms' distances, Å": {"N": [2.26, 2.28, 2.28, 2.3], "Hf": [2.27, 2.29, 2.3, 2.3]}}}, "hops": [{"from": "A", "to": "B", "top, eV": null, "note": "No saddle was shown to join these forms. The path is a learned potential's or a straight one, which DFT checked only by single points."}, {"from": "B", "to": "A", "top, eV": null, "note": "No saddle was shown to join these forms. The path is a learned potential's or a straight one, which DFT checked only by single points."}, {"from": "A", "to": "A", "in which": "an atom of N moves 1.96 Å", "top, eV": 2.15}]}, "notes_on_the_results": {"doubts": ["The fixed cell holds 0.38 eV of strain with the lowest interstitial, and in a larger one its energy would probably be lower by half of that or more.", "The fixed cell holds 0.35 eV of strain with the highest saddle, and in a larger one its energy would probably be lower by half of that or more.", "At a limiting saddle it's mostly the host's atoms that move, so its prefactor assumes a quantum of 20 meV for them."]}, "run_times": ["a perfect crystal, relaxed in r²SCAN in VASP, 3 runs (2 atoms): 105 to 262 s each on 32 vCPUs (AMD EPYC, Intel Xeon).", "a perfect crystal, relaxed in PBEsol in VASP, 2 runs (2 atoms): 87 to 167 s each on 32 vCPUs (AMD EPYC).", "a perfect crystal, relaxed in RPBE in VASP, 2 runs (2 atoms): 69 to 115 s each on 32 vCPUs (AMD EPYC).", "a perfect crystal, relaxed in r²SCAN+rVV10 in VASP, 2 runs (2 atoms): 176 to 200 s each on 32 vCPUs (AMD EPYC).", "a reference gas, relaxed in r²SCAN in VASP, with its vibrations, 2 runs (1 to 2 atoms): 55 to 351 s each on 16 vCPUs (AMD EPYC).", "a reference gas, relaxed in PBEsol in VASP, with its vibrations, 2 runs (1 to 2 atoms): 25 to 131 s each on 16 vCPUs (AMD EPYC, Intel Xeon).", "a reference gas, relaxed in RPBE in VASP, with its vibrations, 2 runs (1 to 2 atoms): 31 to 185 s each on 16 vCPUs (AMD EPYC).", "a reference gas, relaxed in r²SCAN+rVV10 in VASP, with its vibrations, 2 runs (1 to 2 atoms): 80 to 1,448 s each on 16 vCPUs (AMD EPYC, Intel Xeon).", "single points in r²SCAN and r²SCAN+rVV10 in VASP, with Bader charges by critic2, and r²SCAN's levels on the fine mesh, 5 runs (128 to 129 atoms): 4,753 to 15,292 s each on 32 vCPUs (AMD EPYC, Intel Xeon).", "a PBEsol single point in VASP, on the coarse mesh, 5 runs (128 to 129 atoms): 1,624 to 4,968 s each on 16 vCPUs (AMD EPYC).", "a RPBE single point in VASP, on the coarse mesh, 5 runs (128 to 129 atoms): 1,521 to 2,090 s each on 16 vCPUs (AMD EPYC).", "a search for forms and paths with the learned potential PET-OMat-S 1.0, which only proposes structures (129 atoms): 885 s on 8 vCPUs (Intel Xeon).", "a search for forms and paths with the learned potential PET-MAD-S 1.6, which only proposes structures (129 atoms): 1,456 s on 8 vCPUs (Intel Xeon).", "the choice of the next runs, with any further paths from the learned potential PET-OMat-S 1.0, 10 runs: 2 to 477 s each on 4 vCPUs (AMD EPYC, Intel Xeon).", "a r²SCAN single point in VASP, to screen a proposed structure, 21 runs (129 atoms): 961 to 4,169 s each on 16 vCPUs (AMD EPYC, Intel Xeon).", "a r²SCAN relaxation in VASP, with the guest's force constants (129 atoms): 5,979 s on 32 vCPUs (AMD EPYC).", "a r²SCAN search for a saddle in VASP, with the guest's force constants and a descent to its ends, 6 runs (129 atoms): 1,161 to 8,179 s each on 32 vCPUs (AMD EPYC, Intel Xeon).", "PBEsol single points in VASP, with and without spin, 2 runs (129 atoms): 2,109 to 2,418 s each on 16 vCPUs (AMD EPYC)."]}